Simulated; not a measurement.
{"material": "P4/nmm NdOCl(001) on F-43m ZnTe(100)", "family": "junctions of semiconductors and insulators", "design": {"substrate": "ZnTe", "film": "NdOCl", "fit": 1}, "method": "One abrupt interface between two stoichiometric slabs in vacuum, at 0 K, with the film strained to the substrate. Indices are on the axes of each space group's standard setting. Each crystal was relaxed beforehand in r²SCAN+rVV10 in VASP. The learned potential PET-MAD ranked its faces and endings, and with D3 chose the arrangement, and but for magnetic metals and some other magnets set the film's thinning and inner displacements and each slab's far face, which DFT holds as they are. r²SCAN+rVV10 in our DFT code (PAW, 480 eV, dipole correction) relaxed up to 6 Å on each side of the interface, and the same atoms of each slab alone, for up to three pairs of endings. The values are those of the pair with the highest work of separation less the cost of its two cuts, which is the potential's less what the bare slabs gain in DFT. Band edges are those of the unstrained bulk crystals in HSE06, plus any spin–orbit shift from r²SCAN in VASP, lined up by the atoms' potentials in each slab's middle, and followed to the interface along any field there.", "check_against_measurements": {"summary": "The valence offsets were compared with published measurements on 103 pairs, whatever face was measured, and the conduction offsets on 40, many of them derived from measured gaps. They were 0.91 and 0.93 eV off (root mean square). Half of the valence offsets were within 0.38 eV, but 19 missed by over 1 eV, and the worst by 3.9 eV. Sorted afterwards, those with a face that is said to be made neutral by a partly filled plane, or with a warning of a field, did no better than predicting no change, and those with a gap of over 6 eV were about 1.2 eV off. The work and the dipole are unchecked. About a fifth of the library was added after this comparison: most of its magnets, ordered alloys and semimetals, every crystal of over 24 atoms, and those with Pr, Nd or a noble gas.", "properties": {"valence offset": {"bar": "missed, with a mean error in a change of 0.92 eV, against a bar of 0.35 and 1.76 for predicting no change", "least_change_taken_as_resolved": "0.95 eV"}, "conduction offset": {"bar": "missed, with a mean error in a change of 0.70 eV, against a bar of 0.35 and 1.42 for predicting no change", "least_change_taken_as_resolved": "0.95 eV"}}}, "known_limit": "Our DFT code often warns that a k-mesh, which is shifted off Γ, lacks the crystal's symmetry. For 107 bulk crystals with that warning, the HSE06 gaps were within 0.1 eV of VASP's. Its effect on the slabs is untested.", "warnings": ["The 4f electrons of Nd are held in the core, as for a trivalent atom, by pslibrary's PAW files with an added f projector that was set by agreement with VASP.", "In real NdOCl, 4f levels can lie inside this gap, which may then be narrower by half an eV or more, and neither code has them.", "Nothing tests how far the two crystals would react in time, or whether this interface could be grown. Other faces, endings or oxygen contents can give very different values."], "caution": "Some of these results are doubtful; see the notes after them.", "substrate": {"formula": "ZnTe", "space_group": "F-43m", "lattice_lengths_A": [6.085, 6.085, 6.085], "face": "(100)", "cells_in_the_ending": 2, "outer_planes_before_relaxing": "Zn, Te₂ at 1.5 Å", "on_the_relaxed_bare_face": "each element's outermost atom lies at a depth of 0.0 Å for Zn and 0.1 Å for Te", "hse06_gap_eV": 2.03, "r2scan_rvv10_gap_without_spin_orbit_coupling_eV": 1.83, "spin_orbit_coupling_included": true, "bare_ionisation_energy_eV": 5.16, "bare_electron_affinity_eV": 3.13}, "film": {"formula": "NdOCl", "space_group": "P4/nmm", "lattice_lengths_A": [4.031, 4.031, 6.765], "face": "(001)", "cells_in_the_ending": 1, "outer_planes_before_relaxing": "Cl, Nd at 1.3 Å, O₂ at 2.5 Å", "on_the_relaxed_bare_face": "each element's outermost atom lies at a depth of 0.0 Å for Cl, 1.5 Å for Nd and 2.7 Å for O", "note": "The lattice lengths are the unstrained crystal's, and the bare levels the strained film's.", "hse06_gap_eV": 5.94, "r2scan_rvv10_gap_without_spin_orbit_coupling_eV": 5.06, "spin_orbit_coupling_included": true, "bare_ionisation_energy_eV": 7.9, "bare_electron_affinity_eV": 1.96}, "fit": "5 cells of NdOCl(001) on 4 of ZnTe(100), with [2-10] along [01-1], in 74.1 Å² and 138 atoms; the film is strained by −4.5% and −4.5% in the plane and +5.6% along its normal", "values": {"valence_offset_eV": -3.11, "conduction_offset_eV": 0.79, "work_of_separation_J_per_m2": 0.2, "shortest_distance_across_A": 2.92, "interface_dipole_eV": -0.38, "alignment": "straddling (type I), with the lower conduction edge in ZnTe and the higher valence edge in ZnTe"}, "standard_errors": {}, "definitions": {"valence_offset_eV": "The film's valence edge less the substrate's.", "conduction_offset_eV": "The film's conduction edge less the substrate's.", "work_of_separation_J_per_m2": "The energy to part the interface into two relaxed slabs, with the film still strained.", "shortest_distance_across_A": "The shortest distance between an atom of the substrate and one of the film.", "interface_dipole_eV": "How far joining raises the film's levels against the substrate's, from where a common vacuum level puts them."}, "search": ["the learned potential PET-MAD, with D3's dispersion, relaxed 32 placings of 2 pairs of endings, and has a work of separation of 0.21 J/m² for this one", "ZnTe(100) is made neutral by a partly filled outer plane, and ends, before relaxing and in 2 cells of its face, in Zn, Te₂ at 1.5 Å", "NdOCl ends, before relaxing and in one cell of its face, in Cl, Nd at 1.3 Å, O₂ at 2.5 Å", "the potential has no spin, and was given La in place of Nd"], "other_endings": ["in the same DFT with ZnTe ending in Te, Zn₂ at 1.5 Å, which ranks 0.31 J/m² behind: valence offset −1.70 eV, conduction offset +2.21 eV, dipole +0.03 eV and work of separation 0.11 J/m², with a bare ionisation energy of 6.17 eV for ZnTe and Cl–Te nearest across (its joined cell's furthest atom, of Zn, moved 0.62 Å)"], "bonding": "shortest distance across 2.92 Å (Cl–Zn, the film's atom first); contacts within 1.17 times their covalent radii and 0.7 Å of both atoms' shortest: none", "structure": {"cell_A": [[0.0, 8.606, 0.0], [-8.606, 0.0, 0.0], [0.0, 0.0, 53.76]], "symbols": "Zn Te Te Zn Zn Te Te Zn Zn Te Te Zn Zn Te Te Zn Zn Te Te Zn Zn Te Te Zn Zn Te Te Zn Zn Te Te Zn Zn Te Te Zn Zn Te Te Zn Zn Te Te Zn Zn Te Te Zn Cl Nd O O Nd Cl Cl Nd O O Nd Cl Cl Nd O O Nd Cl Cl Nd O O Nd Cl Cl Nd O O Nd Cl Cl Nd O O Nd Cl Cl Nd O O Nd Cl Cl Nd O O Nd Cl Cl Nd O O Nd Cl Cl Nd O O Nd Cl Cl Nd O O Nd Cl Cl Nd O O Nd Cl Cl Nd O O Nd Cl Cl Nd O O Nd Cl Cl Nd O O Nd Cl", "substrate_atoms": 48, "positions_from_the_learned_potential_A": [[-4.31, 4.31, 7.46], [-8.6, 6.18, 7.5], [-8.6, 2.44, 7.51], [-2.15, 6.45, 9.09], [-2.15, 2.15, 9.1], [-2.16, 4.3, 10.63], [-6.44, 4.3, 10.63], [-4.3, 4.3, 12.16], [0.0, 4.3, 12.16], [0.0, 6.45, 13.68], [0.0, 2.15, 13.68], [-2.15, 6.45, 15.2], [-2.15, 2.15, 15.2], [-2.15, 4.3, 16.72], [-6.45, 4.3, 16.72], [-4.3, 4.3, 18.24], [0.0, 4.3, 18.24], [-8.59, 6.43, 19.74], [-0.02, 2.17, 19.75], [-2.11, 6.46, 21.29], [-2.16, 2.25, 21.3], [-2.41, 4.38, 22.93], [-6.18, 4.22, 22.92], [-8.6, 4.3, 23.41], [-0.0, 0.01, 7.46], [-4.3, 1.87, 7.5], [-4.3, 6.74, 7.51], [-6.45, 2.15, 9.09], [-6.45, 6.46, 9.1], [-6.47, 0.0, 10.63], [-2.14, 0.0, 10.63], [0.0, 0.0, 12.16], [-4.3, 0.0, 12.16], [-4.3, 2.15, 13.68], [-4.3, 6.45, 13.68], [-6.45, 2.15, 15.2], [-6.45, 6.45, 15.2], [-6.45, 0.0, 16.72], [-2.15, 0.0, 16.72], [0.0, 0.0, 18.24], [-4.3, 0.0, 18.24], [-4.32, 2.15, 19.76], [-4.29, 6.45, 19.76], [-6.49, 2.14, 21.29], [-6.44, 6.35, 21.3], [-6.75, 8.53, 22.8], [-1.87, 0.07, 22.81], [-4.31, 8.6, 22.88], [-5.94, 3.45, 46.3], [-5.08, 6.03, 44.79], [-6.8, 5.17, 43.48], [-4.22, 4.31, 43.47], [-5.94, 3.45, 42.16], [-5.08, 6.03, 40.71], [-5.94, 3.45, 38.9], [-5.08, 6.03, 37.51], [-6.8, 5.17, 36.24], [-4.22, 4.31, 36.23], [-5.94, 3.45, 34.96], [-5.08, 6.03, 33.57], [-5.94, 3.45, 31.76], [-5.08, 6.02, 30.31], [-6.8, 5.17, 28.98], [-4.22, 4.31, 28.98], [-5.93, 3.45, 27.66], [-5.08, 6.07, 26.17], [-2.5, 5.17, 46.3], [-1.64, 7.75, 44.79], [-3.35, 6.89, 43.48], [-0.77, 6.03, 43.47], [-2.5, 5.17, 42.16], [-1.64, 7.75, 40.71], [-2.5, 5.17, 38.9], [-1.64, 7.75, 37.51], [-3.36, 6.89, 36.24], [-0.78, 6.03, 36.23], [-2.5, 5.17, 34.96], [-1.64, 7.75, 33.57], [-2.5, 5.17, 31.76], [-1.64, 7.74, 30.32], [-3.36, 6.88, 29.0], [-0.78, 6.02, 28.99], [-2.51, 5.17, 27.66], [-1.61, 7.72, 26.25], [-4.22, 0.01, 46.3], [-3.36, 2.59, 44.79], [-5.08, 1.73, 43.48], [-2.5, 0.87, 43.47], [-4.22, 0.01, 42.16], [-3.36, 2.59, 40.71], [-4.22, 0.0, 38.9], [-3.36, 2.59, 37.51], [-5.08, 1.73, 36.24], [-2.5, 0.87, 36.23], [-4.22, 0.01, 34.96], [-3.36, 2.59, 33.57], [-4.22, 0.0, 31.76], [-3.36, 2.59, 30.31], [-5.08, 1.73, 29.0], [-2.5, 0.86, 29.02], [-4.22, 0.01, 27.7], [-3.36, 2.54, 26.18], [-0.77, 1.73, 46.3], [-8.52, 4.31, 44.79], [-1.63, 3.45, 43.48], [-7.66, 2.59, 43.47], [-0.78, 1.73, 42.16], [-8.52, 4.31, 40.71], [-0.78, 1.73, 38.9], [-8.52, 4.31, 37.51], [-1.64, 3.45, 36.24], [-7.66, 2.59, 36.23], [-0.78, 1.73, 34.96], [-8.52, 4.31, 33.57], [-0.78, 1.73, 31.76], [-8.52, 4.31, 30.31], [-1.64, 3.45, 28.98], [-7.66, 2.6, 28.98], [-0.79, 1.72, 27.7], [-8.54, 4.3, 26.12], [-7.66, 6.89, 46.3], [-6.8, 0.87, 44.79], [-8.52, 0.01, 43.48], [-5.94, 7.75, 43.47], [-7.66, 6.89, 42.16], [-6.8, 0.87, 40.71], [-7.66, 6.89, 38.9], [-6.8, 0.87, 37.51], [-8.52, 0.01, 36.24], [-5.94, 7.75, 36.23], [-7.66, 6.89, 34.96], [-6.8, 0.87, 33.57], [-7.66, 6.89, 31.76], [-6.8, 0.88, 30.32], [-8.52, 0.0, 29.02], [-5.94, 7.75, 29.02], [-7.66, 6.9, 27.7], [-6.83, 0.9, 26.25]], "relaxed_positions_A": [[-4.31, 4.31, 7.46], [-8.6, 6.18, 7.5], [-8.6, 2.44, 7.51], [-2.15, 6.45, 9.09], [-2.15, 2.15, 9.1], [-2.16, 4.3, 10.63], [-6.44, 4.3, 10.63], [-4.3, 4.3, 12.16], [0.0, 4.3, 12.16], [0.0, 6.45, 13.68], [0.0, 2.15, 13.68], [-2.15, 6.45, 15.2], [-2.15, 2.15, 15.2], [-2.15, 4.3, 16.72], [-6.45, 4.3, 16.72], [-4.3, 4.3, 18.24], [0.0, 4.3, 18.24], [-8.59, 6.43, 19.75], [-0.01, 2.17, 19.76], [-2.12, 6.48, 21.3], [-2.16, 2.23, 21.3], [-2.42, 4.37, 22.92], [-6.16, 4.24, 22.92], [-8.59, 4.3, 23.3], [-0.0, 0.01, 7.46], [-4.3, 1.87, 7.5], [-4.3, 6.74, 7.51], [-6.45, 2.15, 9.09], [-6.45, 6.46, 9.1], [-6.47, 0.0, 10.63], [-2.14, 0.0, 10.63], [0.0, 0.0, 12.16], [-4.3, 0.0, 12.16], [-4.3, 2.15, 13.68], [-4.3, 6.45, 13.68], [-6.45, 2.15, 15.2], [-6.45, 6.45, 15.2], [-6.45, 0.0, 16.72], [-2.15, 0.0, 16.72], [0.0, 0.0, 18.24], [-4.3, 0.0, 18.24], [-4.32, 2.14, 19.77], [-4.28, 6.46, 19.77], [-6.49, 2.13, 21.3], [-6.44, 6.37, 21.29], [-6.75, 8.53, 22.83], [-1.87, 0.07, 22.84], [-4.31, 8.6, 22.94], [-5.94, 3.45, 46.19], [-5.08, 6.03, 44.68], [-6.8, 5.17, 43.37], [-4.22, 4.31, 43.36], [-5.94, 3.45, 42.05], [-5.08, 6.03, 40.6], [-5.94, 3.45, 38.79], [-5.08, 6.03, 37.4], [-6.8, 5.17, 36.12], [-4.22, 4.31, 36.12], [-5.94, 3.45, 34.85], [-5.08, 6.03, 33.46], [-5.94, 3.45, 31.65], [-5.08, 6.03, 30.26], [-6.8, 5.17, 28.98], [-4.22, 4.31, 28.99], [-5.94, 3.44, 27.72], [-5.07, 6.07, 26.26], [-2.5, 5.17, 46.19], [-1.64, 7.75, 44.68], [-3.36, 6.89, 43.37], [-0.78, 6.03, 43.36], [-2.5, 5.17, 42.05], [-1.64, 7.75, 40.6], [-2.5, 5.17, 38.79], [-1.64, 7.75, 37.4], [-3.36, 6.89, 36.12], [-0.78, 6.03, 36.12], [-2.5, 5.17, 34.85], [-1.64, 7.75, 33.46], [-2.5, 5.17, 31.65], [-1.64, 7.74, 30.26], [-3.36, 6.88, 29.0], [-0.78, 6.02, 28.99], [-2.51, 5.17, 27.72], [-1.62, 7.71, 26.33], [-4.22, 0.01, 46.19], [-3.36, 2.59, 44.68], [-5.08, 1.73, 43.37], [-2.5, 0.87, 43.36], [-4.22, 0.01, 42.05], [-3.36, 2.59, 40.6], [-4.22, 0.01, 38.79], [-3.36, 2.59, 37.4], [-5.08, 1.73, 36.12], [-2.5, 0.87, 36.12], [-4.22, 0.01, 34.85], [-3.36, 2.59, 33.46], [-4.22, 0.01, 31.65], [-3.36, 2.59, 30.26], [-5.08, 1.73, 29.0], [-2.5, 0.86, 29.01], [-4.22, 0.01, 27.75], [-3.37, 2.54, 26.27], [-0.78, 1.73, 46.19], [-8.52, 4.31, 44.68], [-1.64, 3.45, 43.37], [-7.66, 2.59, 43.36], [-0.78, 1.73, 42.05], [-8.52, 4.31, 40.6], [-0.78, 1.73, 38.79], [-8.52, 4.31, 37.4], [-1.64, 3.45, 36.12], [-7.67, 2.59, 36.12], [-0.78, 1.73, 34.85], [-8.52, 4.31, 33.46], [-0.78, 1.73, 31.65], [-8.52, 4.31, 30.25], [-1.64, 3.45, 28.98], [-7.66, 2.59, 28.99], [-0.78, 1.72, 27.74], [-8.53, 4.31, 26.22], [-7.66, 6.89, 46.19], [-6.8, 0.87, 44.68], [-8.52, 0.01, 43.37], [-5.94, 7.75, 43.36], [-7.66, 6.89, 42.05], [-6.8, 0.87, 40.6], [-7.66, 6.89, 38.79], [-6.8, 0.87, 37.4], [-8.53, 0.01, 36.12], [-5.94, 7.75, 36.12], [-7.66, 6.89, 34.85], [-6.8, 0.87, 33.46], [-7.66, 6.89, 31.65], [-6.8, 0.87, 30.26], [-8.52, 0.01, 29.01], [-5.94, 7.75, 29.01], [-7.66, 6.9, 27.74], [-6.82, 0.91, 26.33]], "largest_force_eV_per_A": 0.027}, "notes_on_the_results": {"warnings": ["ZnTe's bare levels, and so the dipole, are those of its partly filled plane, and may be far from a real surface's. So may the line-up, where the crystals hardly bond.", "In the slab of NdOCl, the elements' potentials have shifted from the bulk's by amounts that differ by 0.43 eV, and their mean places its edges.", "The joined cell has rearranged, moving an atom of Zn in ZnTe by 1.4 Å, and another search could end elsewhere.", "Alone, the slab of ZnTe has rearranged, moving an atom of Zn by 1.4 Å, much as in the joined cell. Its bare levels are that slab's, and the work is measured against it."]}, "run_times": ["structure search with the learned potential PET-MAD and D3 (138 atoms): 304 s on 16 vCPUs (AMD EPYC).", "r²SCAN+rVV10 potentials and edges of a bulk crystal in our DFT code, 2 runs (2 to 6 atoms): 4 to 5 s each on 16 vCPUs (AMD EPYC).", "HSE06 band edges of a bulk crystal in our DFT code (2 atoms): 26 s on 16 vCPUs (Intel Xeon).", "HSE06 band edges of a bulk crystal in our DFT code (6 atoms): 30 s on 16 vCPUs (Intel Xeon).", "r²SCAN+rVV10 relaxation of a slab in our DFT code, 5 runs (48 to 138 atoms): 31 to 431 s each on 16 vCPUs (AMD EPYC, Intel Xeon).", "r²SCAN+rVV10 single point of a slab in our DFT code, 5 runs (48 to 138 atoms): 39 to 559 s each on 16 vCPUs (AMD EPYC)."]}